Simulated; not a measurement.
{"property": "local vibrational modes of a defect", "host": "polar orthorhombic HfO₂", "formula": "HfO2", "defect": "C on a site of O", "symbol": "C_O", "charge": "+1", "space_group_of_the_host": "Pca2_1", "series": ["Local modes of an atom on a site of O in polar orthorhombic HfO₂", "Local modes of C_O in polar orthorhombic HfO₂, by charge", "Local modes of C_O(+1) across hosts"], "method": "Every value is calculated by DFT, and not measured, in the plane-wave PAW program VASP 6.6.1, and is in the meta-GGA r²SCAN unless it's under another method's name. The cell has 96 sites, on the lattice of r²SCAN in our DFT code, with one mean-value k-point, a cutoff of 500 eV and the PAW files C_GW_new, Hf_sv_GW and O_GW_new. Its charge has a uniform background, and its forces no correction for that. Each run began with a rough one in PBEsol, from neutral atoms, whose mismatch in charge can set off a BRMIX warning there. The form and spin that it starts from were the lowest at this charge in HSE06, in a search of many sites, shapes and spins in our DFT code, on an earlier build, in which this charge is stable for some Fermi levels. That leaves out states whose carrier spreads into the host's bands. Such a search misses a lower form in about 4% of cases. r²SCAN relaxed that start, and moved the light atom (C#1) by ±0.02 Å along three axes. The other force constants began as the perfect supercell's in r²SCAN, with guessed springs for new bonds. Those that a local mode needs were then calculated, by further moves along it, until at least 95% of it lay along calculated moves. That analysis is by our own code. To compare methods, the screened hybrid HSE06 and the GGAs PBEsol and RPBE were each set to relax the defect in that cell, and to move it there along the highest of those modes, up to three (only the highest of a degenerate set), allowing for a small change in their shape. All keep that one lattice. Each method's own would change its values. There is no dispersion term, spin–orbit coupling, temperature or zero-point expansion of the lattice.", "lab_check": "For modes of heavier atoms, r²SCAN passed a check against 45 measured lines in semiconductors, with none in an oxide. It found no mode for one. Its harmonic values of the rest were 2.0% off on average and 9% at worst, and its changes between defects in one host were 8% off, with the right sign in 269 of the 270 that were over 3%. HSE06 was about 2% off, and PBEsol and RPBE 3 to 4% too low. Over both H and heavier atoms, 45 isotope shifts were 4.6% off. Most of the measured lines were read in abstracts, reviews and tables, and no mode in a gap of the host's bands was among them.", "known_error": "In 95 defects in oxides, nitrides and other crystals with wide gaps, a cell of about twice this size changed local modes by 0.5% on average and 2.6% at most, but for one that relaxed otherwise. A 2×2×2 k-mesh changed those of about 120 defects by 0.2% on average and 3% at most. Harder PAW files at 950 eV changed 115 defects' modes by 0.5% on average and 7% at most. Moving every atom changed three defects' by at most 0.2%. A mode near a band's edge can count as local in one cell and not in another, and one can be missed if it's weakly localised, above all in a gap, or if it lies mostly on a displaced neighbour. Under 1,000 cm⁻¹ HSE06's values, which come from its forces, are now and then rough. ", "definitions": "A local mode here lies outside the perfect crystal's phonon bands (over 1% above their top, or in a gap and 2.5% clear of them), and has at least 30% of its kinetic energy on the light atoms and their neighbours. The defect's other atoms may have modes of their own, which are given apart, and only where they were calculated and lie over 2% above the bands. The point group is that of the atoms within about 3 Å of the defect, to 0.05 Å. Modes that it makes degenerate are given as one, at their mean, since the cell's shape and its k-points can split them, and can lower the point group too. Wavenumbers are harmonic unless they're called anharmonic, and are for each element's commonest isotope. Whether a mode shows in infrared absorption or Raman scattering isn't calculated. A light atom's force constants and own wavenumbers are with every other atom held, along its three principal axes, and aren't lines of a spectrum. Its quartiles are those of the wavenumbers among which its kinetic energy along that axis is shared once all atoms move. Inside the host's bands these are rough, since they rest mostly on the perfect crystal's force constants, and are no sharp lines. A small v is a vacancy.", "notes": ["In the search this charge was stable over less than 0.15 eV of Fermi levels in HSE06, so it may not occur in equilibrium."], "structure_in_r²SCAN": {"shape": "One C lies 0.47 Å from a 4-fold site of O, with 1 O at 1.46 Å and 4 Hf at 2.21 to 2.54 Å.", "point_group": "C1", "atoms_Å": {"C#1": "0.000 0.000 0.000", "O#2": "-0.067 -0.008 1.457", "Hf#3": "-1.796 1.040 0.754", "Hf#4": "1.270 -1.618 0.864", "Hf#5": "1.411 0.877 -1.659", "Hf#6": "-1.237 -1.499 -1.630"}, "largest_force_left_eV/Å": 0.009}, "electrons_in_r²SCAN": {"net_spin_μB": 1, "moments_in_the_atoms'_spheres_μB": {"C#1": 0.4, "O#2": 0.08, "Hf#5": 0.08}, "least_gap_within_one_spin_at_the_k_point_eV": 2.2, "energies_of_other_net_spins_above_it_unrelaxed_eV": {"3 μB": 3.75}}, "top_of_the_host's_phonon_bands_in_r²SCAN": "786 cm⁻¹, from the force constants of a perfect cell of 144 sites. Those lack the long-range field of the longest longitudinal optical waves, which may lie higher, or in a gap. Without that field a gap among the optical bands can also close, and a mode in it then isn't listed.", "local_modes": [{"r²SCAN_wavenumber_cm⁻¹": 909, "degeneracy": 1, "lies": "16% above the host's phonon bands", "motion": "It mainly stretches O#2–C#1.", "shares_of_its_kinetic_energy": {"C#1": 0.63, "O#2": 0.35}, "moves_for_a_longest_of_1": {"C#1": "0.19 0.03 -0.98", "O#2": "0.00 -0.01 0.64"}, "changes_of_bonds_with_those_moves": {"C#1–O#2": 1.63, "C#1–Hf#3": 0.48, "C#1–Hf#4": 0.3, "C#1–Hf#5": -0.83, "C#1–Hf#6": -0.52}, "isotopes_in_r²SCAN": [{"change": "¹³C in place of ¹²C at C#1", "wavenumber_cm⁻¹": 887, "shift_cm⁻¹": -22.3}, {"change": "¹⁸O in place of ¹⁶O at O#2", "wavenumber_cm⁻¹": 892, "shift_cm⁻¹": -17.4}], "by_method_cm⁻¹": {"r²SCAN": 909, "HSE06": 988, "PBEsol": 941, "RPBE": 895}, "methods'_range_as_%_of_their_mean": 9.9}], "light_atoms_in_r²SCAN": [{"atom": "C#1", "neighbours_Å": {"O#2": 1.458, "Hf#3": 2.208, "Hf#4": 2.231, "Hf#5": 2.348, "Hf#6": 2.536}, "principal_axes": [{"axis": "-0.31 -0.01 0.95", "force_constant_eV/Å²": 25.3, "own_wavenumber_cm⁻¹": 757, "quartiles_cm⁻¹": [340, 910, 910]}, {"axis": "-0.77 0.58 -0.25", "force_constant_eV/Å²": 17.9, "own_wavenumber_cm⁻¹": 636, "quartiles_cm⁻¹": [610, 630, 710]}, {"axis": "0.55 0.81 0.19", "force_constant_eV/Å²": 10.4, "own_wavenumber_cm⁻¹": 485, "quartiles_cm⁻¹": [380, 480, 560]}]}], "bonds_by_method_Å": {"C#1–O#2": {"r²SCAN": 1.458, "HSE06": 1.433, "PBEsol": 1.44, "RPBE": 1.463}}, "host_crystal": {"primitive_cell_Å": ["0.0000 5.0301 0.0000", "0.0000 0.0000 5.0588", "5.2461 0.0000 0.0000"], "supercell_matrices": {"96 sites": [[0, 0, 2], [1, 2, 0], [-2, 0, 1]]}}, "run_times": ["r²SCAN relaxation, force constants and local modes, in VASP, in the small cell (96 atoms): 3,175 s on 32 vCPUs (AMD EPYC).", "HSE06 relaxation and displacements, in VASP, in the small cell (96 atoms): 11,735 s on 32 vCPUs (AMD EPYC).", "PBEsol relaxation and displacements, in VASP, in the small cell (96 atoms): 1,413 s on 32 vCPUs (Intel Xeon).", "RPBE relaxation and displacements, in VASP, in the small cell (96 atoms): 1,605 s on 32 vCPUs (AMD EPYC).", "r²SCAN single point at another spin, in VASP, in the small cell (96 atoms): 215 s on 32 vCPUs (AMD EPYC)."]}